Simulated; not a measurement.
{"series": "Pairs of Ge on a site of Y with a defect on a site of Y in bixbyite Y2O3, at the charge -1", "what_changes": "the partner", "about": "These values are gathered from the members' own records, and the series may have further members that aren't given here. A pair of members is compared in the methods that have both. The methods disagree on it if two put it in opposite orders, each by more than any stated margin, and it's otherwise too close to tell if one is within that margin. Signs are counted likewise. A percentage is null where the mean size is within the margin. Agreement between methods doesn't show that they're right.", "quantities": [{"quantity": "the relaxation volume with the Fermi level tied to the valence band's edge, in Å³", "methods_and_checks": ["Plane-wave PAW DFT, from supercells' stresses, with each method on its own lattice. Against measurements, and as a share of their mean size, HSE06 missed the volumes of 12 dopants in Si, Ge, GaAs and diamond by 20% on average, the pressure shifts of 16 levels in Si, Ge, GaAs and InP by 19%, and the traceless dipoles of 6 defects in Si and diamond by 26%, with every clear sign right. Most of those levels' shifts are largely the band's own. No other host was checked, and so no oxide or nitride."], "members": [{"member": "Al on a site of Y", "HSE06": -7.0, "DD-r²SCAN": -7.7, "r²SCAN": -7.7}, {"member": "Hf on a site of Y", "HSE06": 0.9, "DD-r²SCAN": 0.2, "r²SCAN": 0.1}, {"member": "Zr on a site of Y", "HSE06": 1.5, "DD-r²SCAN": 1.0, "r²SCAN": 1.1}], "agreement": {"margin": 0.7, "all methods": {"on_each_member's_sign": {"agree": 2, "disagree": 0, "too_close_to_tell": 1}, "on_each_pair's_order": {"agree": 2, "disagree": 0, "too_close_to_tell": 1}}, "DD-r²SCAN against HSE06": {"on_each_member's_sign": {"agree": 2, "disagree": 0, "too_close_to_tell": 1}, "on_each_pair's_order": {"agree": 2, "disagree": 0, "too_close_to_tell": 1}, "mean_difference": -0.633, "mean_absolute_difference_as_percent_of_the_mean_size": 20.2, "mean_absolute_difference_in_changes_between_members_as_percent_of_their_mean_size": 2.4}, "r²SCAN against HSE06": {"on_each_member's_sign": {"agree": 2, "disagree": 0, "too_close_to_tell": 1}, "on_each_pair's_order": {"agree": 2, "disagree": 0, "too_close_to_tell": 1}, "mean_difference": -0.633, "mean_absolute_difference_as_percent_of_the_mean_size": 20.2, "mean_absolute_difference_in_changes_between_members_as_percent_of_their_mean_size": 4.7}}}]}